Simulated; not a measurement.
{"title": "Sc dissolved in Ti₃SiC₂", "series": ["Guests in Ti₃SiC₂, on the Si site", "Guests in Ti₃SiC₂, on the Ti site", "Sc in conducting carbides, on a metal's site", "Sc in conducting carbides, on a non-metal's site"], "method": "Plane-wave PAW DFT in our DFT code, in a neutral periodic cell of the ideal crystal, of fixed size, at 0 K, with no zero-point energy or spin–orbit coupling. The learned potential PET-OMat-S 1.0 proposed starting structures, and gives none of the values. r²SCAN relaxed them with quicker settings: a 2×2×2 k-mesh, a smearing of 0.2 eV, coarser grids, larger cores for a host's late metals, and plane waves that fade out around 390 eV. r²SCAN's energies are single points at those structures, on a 6×6×4 mesh (interpolated from a coarser one) with that cutoff at 390 eV and a search for lower electronic and magnetic states, and are extrapolated from a smearing of 0.1 eV to none. PBEsol, RPBE and optB86b-vdW gave single points on the coarse mesh, with spin only where r²SCAN has moments and with those structures stretched to each one's own lattice, and take r²SCAN's correction for the mesh.", "definitions": "A solution energy is that of putting one guest atom in the crystal, and is positive where that costs energy. The guest comes from hexagonal close-packed Sc. A removed host atom joins its own pure element (hexagonal close-packed Ti; diamond-cubic Si; diamond), so energies for different sites aren't for one equilibrium. A relaxation volume is by how much the defect would swell the crystal at a fixed shape (which the bulk modulus also assumes), from the cell's pressure. The strain energy is roughly what that swelling would take off the solution energy, and hasn't been taken off.", "known_errors": "These solution energies haven't been checked against measurements. In tests, a final mesh 1.6 times as dense moved 9 solution energies by 0.03 eV on average (0.9% of their size, and 0.06 eV at most). Cells of twice the size moved 15 solution energies by 0.05 eV on average (1.4% of their size, and 0.19 eV at most). VASP in our DFT code's place moved 9 solution energies by 0.01 eV on average (0.3% of their size, and 0.03 eV at most).", "host": {"name": "Ti₃SiC₂", "structure": "layered MAX phase", "space_group": "P6_3/mmc (194)", "r²SCAN lattice constants, Å": [3.067, 3.067, 17.681], "r²SCAN bulk modulus, GPa": 193, "supercell": "192 sites, at least 12.27 Å from their images", "formation energy, eV per atom": {"r²SCAN": -0.97, "PBEsol": -0.93, "RPBE": -0.86, "optB86b-vdW": -0.93}, "r²SCAN mean Bader charges, e": {"Ti": 1.62, "Si": -1.04, "C": -1.92}}, "sites": {"on the Ti site": {"solution energy, eV": {"against pure Ti": {"r²SCAN": 0.55, "PBEsol": 0.67, "RPBE": 0.59, "optB86b-vdW": 0.56}}, "agreement": "r²SCAN, PBEsol, RPBE and optB86b-vdW put it from 0.55 to 0.67 eV, a spread of 22% of r²SCAN's value.", "in r²SCAN": {"guest's nearest atoms' distances, Å": {"C": [2.21, 2.21, 2.21], "Si": [2.74, 2.74, 2.75]}, "guest's Bader charge, e": 1.59, "guest's Bader volume, Å³": 9.5, "guest's moment, μB": 0.0, "relaxation volume, Å³": 5.6, "those distances in the perfect crystal, Å": {"C": [2.09, 2.09, 2.09], "Si": [2.7, 2.7, 2.7]}, "guest's distance from the site, Å": 0.14, "largest move of a host atom, Å": 0.19, "strain energy of the fixed cell, eV": 0.01, "atoms around the guest (x y z from it, Å)": "C 0.00 -1.82 1.26; C 1.57 0.91 1.26; C -1.57 0.91 1.26; Si -0.01 1.95 -1.93; Si -1.69 -0.97 -1.93; Si 1.70 -0.98 -1.93; Ti -1.53 -0.88 2.52; Ti 0.00 1.77 2.52; Ti 1.53 -0.88 2.52; Ti 1.54 -2.67 0.16; Ti 3.08 0.01 0.16; Ti -1.54 -2.67 0.16; Ti 1.55 2.67 0.16; Ti -3.08 0.01 0.16; Ti -1.55 2.67 0.16", "each Wyckoff site's energy over the lowest, with the quicker settings, eV": [["2a", 0.41], ["4f", 0.0]]}}, "on the Si site": {"solution energy, eV": {"against pure Si": {"r²SCAN": 1.42, "PBEsol": 1.65, "RPBE": 1.49, "optB86b-vdW": 1.47}}, "agreement": "r²SCAN, PBEsol, RPBE and optB86b-vdW put it from 1.42 to 1.65 eV, a spread of 16% of r²SCAN's value.", "in r²SCAN": {"guest's nearest atoms' distances, Å": {"Ti": [2.79, 2.79, 2.79, 2.79, 2.8, 2.8], "Si": [2.96, 2.96, 2.96, 2.97, 2.97, 2.97]}, "guest's Bader charge, e": 0.88, "guest's Bader volume, Å³": 13.3, "guest's moment, μB": 0.31, "relaxation volume, Å³": 7.8, "those distances in the perfect crystal, Å": {"Ti": [2.7, 2.7, 2.7, 2.7, 2.7, 2.7], "Si": [3.07, 3.07, 3.07, 3.07, 3.07, 3.07]}, "guest's distance from the site, Å": 0.01, "largest move of a host atom, Å": 0.12, "strain energy of the fixed cell, eV": 0.02, "atoms around the guest (x y z from it, Å)": "Ti 0.00 -1.79 2.13; Ti 0.00 -1.79 -2.13; Ti 1.55 0.91 2.13; Ti 1.55 0.91 -2.13; Ti -1.56 0.90 2.13; Ti -1.56 0.91 -2.13; Si -1.43 -2.59 0.00; Si 1.53 2.54 0.00; Si 1.43 -2.60 0.00; Si 2.97 0.07 0.00; Si -2.97 0.07 0.00; Si -1.54 2.54 0.00"}}}, "run_times": ["r²SCAN relaxation of the perfect supercell, in our DFT code (192 atoms): 189 s on 16 vCPUs (AMD EPYC).", "r²SCAN single points at the full cutoff, on the fine mesh with a search for lower electronic states, and on the coarse mesh, in our DFT code (192 atoms): 1,131 s on 32 vCPUs (AMD EPYC).", "single points in PBEsol, RPBE, optB86b-vdW, in our DFT code (192 atoms): 349 s on 8 vCPUs (AMD EPYC).", "relaxations of a reference crystal or molecule in each functional, in our DFT code, 10 runs (2 to 12 atoms): 4 to 38 s each on 8 vCPUs (AMD EPYC).", "a search for single sites' forms with the learned potential PET-OMat-S 1.0, which only proposes structures, 2 runs (192 atoms): 96 to 180 s each on 4 vCPUs (AMD EPYC).", "r²SCAN relaxations of one site, in our DFT code, 2 runs (192 atoms): 275 to 462 s each on 8 vCPUs (AMD EPYC 9755).", "r²SCAN single points at the full cutoff, on the fine mesh with a search for lower electronic states, and on the coarse mesh, in our DFT code, 2 runs (192 atoms): 55 to 80 s each on one H100.", "single points in PBEsol, RPBE, optB86b-vdW, in our DFT code, 2 runs (192 atoms): 14 to 39 s each on one H100."]}